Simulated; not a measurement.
{"subject": "Diffusion of the Si interstitial along the coincidence interface of B20 CoSi(001) with Ti(0001)", "series": ["Interstitials diffusing along the coincidence interface of B20 CoSi(001) with Ti(0001), in which the moving element changes", "Diffusion of the Si interstitial along interfaces of CoSi (B20), in which the liner or cap changes"], "method": "Plane-wave PAW r²SCAN, at a cutoff of 510 eV, with no spin–orbit coupling, zero-point energy, tunnelling or entropy. The periodic cell has 204 sites and one defect, 8.8 Å from its images. Its size is fixed, as are the atoms at its second interface, 13.6 Å away through the CoSi and 8.8 Å on the other side. The perfect crystal's cell has 128 sites, and meshes that are about as dense. The perfect crystal's lowest form was also relaxed in r²SCAN in a cell of 432 sites. That changes its lowest energy by -0.32 eV in r²SCAN, and the segregation energies count from there. PBEsol and RPBE take r²SCAN's change. The perfect crystal's barriers are still the smaller cell's. A learned potential proposed the defect's forms and the hops between them, some of several atoms at once, from 4.5 Å into the CoSi, where heights are negative, to 1.0 Å beyond the interface. An optimiser of ours then relaxed on r²SCAN's forces the forms that might be lowest, and the forms and saddles of the lowest routes, aiming at 0.03 eV/Å, on 3 k-points and with a Gaussian smearing of 0.25 eV. Those runs had no spin. For some lesser hop it found only a path that stays under the route's top, and no saddle. Hops in which atoms pass from site to site in a ring round the cell, or that take an antisite about half its width from the rest of the defect, were left out. Each relaxed hop was traced from end to end, in steps that move no atom by more than about 1 Å, so a short one may have no points but its ends and its top. No frequencies were calculated. Each energy is a single point on 22 k-points, with a search for lower electronic states, extrapolated from a smearing of 0.15 eV. There the program solves a few k-points and interpolates to the rest, and the search's trials take a coarser mesh. The other methods are such single points on r²SCAN's deciding structures, on 22 k-points, scaled to their own volume of CoSi: PBEsol (390 eV, lengths × 1.0007) and RPBE (390 eV, lengths × 1.0174). Lengths, charges and moments are r²SCAN's. A route is a chain of hops that carries the defect on without end, at least partly along the named direction, and its migration barrier is its highest point over that defect's lowest form. Forms with Si on the other element's site, beside an extra atom of that, were sought too, and a barrier counts from one if it's lowest. Hops to them weren't sought systematically, though any that turned up count, and that atom wasn't followed away. The clean interface has the crystal's composition, and a strongly bound defect may mean that a real one doesn't. Each migration barrier counts from the lowest state in its own cell, so where the interface binds the mover it can have a higher one than the crystal and still carry more.", "known_errors": "In random cases without a gap, a second search, twice as hard and on another potential, changed the easiest direction's value by 0.03 eV on average (2% of the mean value), and by over 0.1 eV in 4 of 32, and the other direction's by 0.02 eV on average (1% of the mean value), and by over 0.1 eV in 3 of 32. In tests, mostly of metals' grain boundaries, a new search in a cell of about twice the area changed the easiest direction's value by 0.15 eV on average (8% of the mean value), and by over 0.1 eV in 7 of 12, and the other direction's by 0.13 eV on average (6% of the mean value), and by over 0.1 eV in 3 of 11. One ordered boundary or interface at 0 K isn't a real one, which is more disordered and has many routes. ", "lab_check": "This sort missed its lab check, of activation energies along wires' interfaces. Differences between liners or caps were off by 0.39 eV, or 128% of their measured size. Real liners and caps are often amorphous, and ours are crystals.", "clean_interface": {"method": "r²SCAN", "surface_cells_of_wire_and_partner": [6, 15], "angle_between_their_shortest_lattice_vectors_deg": 0.0, "wire_strain_percent": 0, "partner_principal_strains_percent": [3.4, -0.5], "wire_thickness_A": 13.6, "partner_thickness_A": 8.8, "wire_atoms_in_a_full_layer": 24, "wire_atoms_added_at_the_interface": 0, "wires_outer_layers": [{"atoms": 24, "spacing_from_the_partners_first_layer_A": 2.34}], "pairs_across_the_interface": {"Co-Ti": {"shortest_A": 2.24, "within_3.43_A": {"pairs_per_nm2": 28.6, "mean_A": 2.86}}, "Si-Ti": {"shortest_A": 2.48, "within_3.25_A": {"pairs_per_nm2": 24.3, "mean_A": 2.77}}}, "work_of_separation_J_m2": 3.89, "work_of_parting_one_layer_within_the_wire_J_m2": 3.43, "partner": "Every layer of it has distorted, by 0.4 to 0.59 Å.", "doubts": ["Some of these results are doubtful; see the notes after them."], "found_by": "learned potentials' searches over translations and the number of the wire's formula units, with the lowest forms relaxed in r²SCAN. The orientation and termination were chosen, and the interface was kept sharp.", "notes_on_the_results": {"doubts": ["It has an electronic state 0.20 eV a cell below the one in which it was relaxed."]}}, "doubts": ["Some of these results are doubtful; see the notes after them."], "in_the_perfect_crystal": [{"defect": "the Si interstitial", "searched": {"PET-MAD": {"starts": 164, "forms": 5, "paths": 324}, "r²SCAN": {"forms": 5, "paths": 11, "further_tops_looked_at": 16}}, "forms": [{"form": "A", "antisites": ["Si on Co"], "atoms_between_sites": ["Co"], "Si_atom_farthest_off_a_site": {"neighbours_A": {"Co": [2.04, 2.46, 2.46, 2.46], "Si": [2.27, 2.43, 2.43, 2.43]}, "next_atom_beyond_those_A": 2.78, "Voronoi_volume_A3": 10.9, "from_the_nearest_Si_site_A": 2.07, "Bader_charge_e": 0.74}, "host_atoms_well_off_their_sites": 2, "over_the_lowest_form_eV": {"r²SCAN": 0.0}}, {"form": "B", "atoms_between_sites": ["Si"], "Si_atom_farthest_off_a_site": {"neighbours_A": {"Co": [2.12, 2.32, 2.32, 2.32, 2.47, 2.47, 2.47], "Si": [2.15, 2.15, 2.15]}, "next_atom_beyond_those_A": 3.4, "Voronoi_volume_A3": 8.9, "from_the_nearest_Si_site_A": 1.57}, "host_atoms_well_off_their_sites": 1, "over_the_lowest_form_eV": {"r²SCAN": 0.55}}, {"form": "C", "atoms_between_sites": ["Si", "Si"], "Si_atom_farthest_off_a_site": {"neighbours_A": {"Co": [2.14, 2.21, 2.26, 2.37, 2.38, 2.38], "Si": [2.14, 2.17, 2.19]}, "next_atom_beyond_those_A": 2.99, "Voronoi_volume_A3": 9.0, "from_the_nearest_Si_site_A": 1.23}, "host_atoms_well_off_their_sites": 2, "over_the_lowest_form_eV": {"r²SCAN": 0.59}}, {"form": "D", "antisites": ["Si on Co"], "atoms_between_sites": ["Co"], "Si_atom_farthest_off_a_site": {"neighbours_A": {"Co": [2.03, 2.29, 2.37, 2.42, 2.55], "Si": [2.21, 2.41, 2.44, 2.63, 2.65, 2.66]}, "next_atom_beyond_those_A": 3.22, "Voronoi_volume_A3": 10.2, "from_the_nearest_Si_site_A": 1.82}, "host_atoms_well_off_their_sites": 2, "over_the_lowest_form_eV": {"r²SCAN": 0.75}}, {"form": "E", "antisites": ["Si on Co"], "atoms_between_sites": ["Co", "Si"], "Si_atom_farthest_off_a_site": {"neighbours_A": {"Co": [2.03, 2.2, 2.33, 2.6], "Si": [2.27, 2.43, 2.46, 2.5, 2.51]}, "next_atom_beyond_those_A": 2.85, "Voronoi_volume_A3": 10.3, "from_the_nearest_Si_site_A": 1.98, "Bader_charge_e": 0.61}, "host_atoms_well_off_their_sites": 3, "over_the_lowest_form_eV": {"r²SCAN": 0.78}}], "main_hops": [{"hop": 1, "between_forms": ["C", "C"], "atoms_that_move_A": [["Si", 0.78]], "Si_at_the_top": {"neighbours_A": {"Co": [2.06, 2.08, 2.42, 2.44, 2.47, 2.56], "Si": [2.14, 2.31, 2.33]}, "next_atom_beyond_those_A": 2.69, "Voronoi_volume_A3": 9.6}, "top": "Its higher end, as no barrier was found between the two.", "top_over_its_two_ends_eV": {"r²SCAN": [0.0, 0.0]}, "top_over_the_lowest_form_eV": {"r²SCAN": 0.59}}, {"hop": 2, "between_forms": ["C", "C"], "atoms_that_move_A": [["Si", 1.22], ["Si", 1.15], ["Si", 1.08]], "Si_at_the_top": {"neighbours_A": {"Co": [2.12, 2.13, 2.21, 2.26, 2.43], "Si": [2.12, 2.15, 2.19]}, "next_atom_beyond_those_A": 2.77, "Voronoi_volume_A3": 8.8}, "top_over_its_two_ends_eV": {"r²SCAN": [0.22, 0.22]}, "top_over_the_lowest_form_eV": {"r²SCAN": 0.8}}], "lowest_route_in_any_direction": {"hops_in_a_repeat": 4, "repeat_A": 4.38, "highest_hop": 2, "migration_barrier_eV": {"r²SCAN": 0.8, "PBEsol": 0.77, "RPBE": 0.69}}}], "at_the_interface": [{"defect": "the Si interstitial", "searched": {"PET-MAD": {"starts": 396, "forms": 17, "paths": 73}, "r²SCAN": {"forms": 9, "paths": 7, "further_tops_looked_at": 1}}, "forms": [{"form": "A", "atoms_between_sites": ["Si"], "Si_atom_farthest_off_a_site": {"height_A": 0.96, "neighbours_A": {"Ti": [2.39, 2.42, 2.55, 2.59, 2.72, 2.75, 3.07], "Si": [2.5, 3.04], "Co": [2.68]}, "next_atom_beyond_those_A": 3.43, "Voronoi_volume_A3": 14.3, "from_the_nearest_Si_site_A": 2.45, "moment_muB": 0.0}, "host_atoms_well_off_their_sites": 1, "over_the_lowest_form_eV": {"r²SCAN": 0.0}}, {"form": "B", "atoms_between_sites": ["Si", "Ti"], "Si_atom_farthest_off_a_site": {"height_A": 1.11, "neighbours_A": {"Ti": [2.46, 2.47, 2.49, 2.68, 2.72, 2.74], "Si": [2.46], "Co": [2.8]}, "next_atom_beyond_those_A": 3.08, "Voronoi_volume_A3": 14.7, "from_the_nearest_Si_site_A": 2.45, "moment_muB": -0.0}, "host_atoms_well_off_their_sites": 2, "over_the_lowest_form_eV": {"r²SCAN": 0.28}}, {"form": "C", "atoms_between_sites": ["Si", "Ti", "Ti"], "Si_atom_farthest_off_a_site": {"height_A": 1.25, "neighbours_A": {"Co": [2.37], "Ti": [2.45, 2.49, 2.51, 2.54, 2.57, 2.86, 2.9], "Si": [2.86]}, "next_atom_beyond_those_A": 3.39, "Voronoi_volume_A3": 14.3, "from_the_nearest_Si_site_A": 2.95, "moment_muB": 0.02}, "host_atoms_well_off_their_sites": 3, "over_the_lowest_form_eV": {"r²SCAN": 0.57}}, {"form": "D", "atoms_between_sites": ["Si", "Ti"], "Si_atom_farthest_off_a_site": {"height_A": 0.68, "neighbours_A": {"Co": [2.17], "Si": [2.35, 2.86], "Ti": [2.38, 2.43, 2.45, 2.55, 2.61, 2.61]}, "next_atom_beyond_those_A": 3.32, "Voronoi_volume_A3": 12.2, "from_the_nearest_Si_site_A": 2.37, "moment_muB": 0.01}, "host_atoms_well_off_their_sites": 1, "over_the_lowest_form_eV": {"r²SCAN": 0.81}}, {"form": "E", "atoms_between_sites": ["Si", "Ti", "Ti", "Ti"], "Si_atom_farthest_off_a_site": {"height_A": 1.16, "neighbours_A": {"Ti": [2.41, 2.42, 2.51, 2.53, 2.58, 2.79, 3.07], "Si": [2.42], "Co": [2.48]}, "next_atom_beyond_those_A": 3.65, "Voronoi_volume_A3": 13.5, "from_the_nearest_Si_site_A": 2.28, "moment_muB": 0.02}, "host_atoms_well_off_their_sites": 3, "over_the_lowest_form_eV": {"r²SCAN": 1.27}}, {"form": "F", "atoms_between_sites": ["Si", "Ti"], "Si_atom_farthest_off_a_site": {"height_A": -0.02, "neighbours_A": {"Co": [2.18, 2.23], "Ti": [2.34, 2.4, 2.63, 2.65], "Si": [2.51, 2.51, 2.52]}, "next_atom_beyond_those_A": 3.48, "Voronoi_volume_A3": 11.7, "from_the_nearest_Si_site_A": 2.3, "moment_muB": 0.01}, "host_atoms_well_off_their_sites": 2, "over_the_lowest_form_eV": {"r²SCAN": 1.55}}, {"form": "G", "atoms_between_sites": ["Si", "Ti"], "Si_atom_farthest_off_a_site": {"height_A": -0.13, "neighbours_A": {"Co": [2.24, 2.45, 2.59], "Si": [2.24, 2.27], "Ti": [2.37, 2.39, 2.52, 2.69]}, "next_atom_beyond_those_A": 3.44, "Voronoi_volume_A3": 11.2, "from_the_nearest_Si_site_A": 1.76, "moment_muB": -0.0}, "host_atoms_well_off_their_sites": 1, "over_the_lowest_form_eV": {"r²SCAN": 1.63}}, {"form": "H", "atoms_between_sites": ["Si", "Ti"], "Si_atom_farthest_off_a_site": {"height_A": -0.09, "neighbours_A": {"Si": [2.26, 2.32], "Co": [2.32, 2.45, 2.52], "Ti": [2.34, 2.41, 2.57, 2.63]}, "next_atom_beyond_those_A": 3.3, "Voronoi_volume_A3": 11.4, "from_the_nearest_Si_site_A": 1.74, "moment_muB": 0.0}, "host_atoms_well_off_their_sites": 2, "over_the_lowest_form_eV": {"r²SCAN": 2.05}}, {"form": "I", "atoms_between_sites": ["Si", "Si", "Ti", "Ti", "Ti"], "Si_atom_farthest_off_a_site": {"height_A": -0.33, "neighbours_A": {"Co": [2.21, 2.38, 2.74], "Si": [2.24, 2.25], "Ti": [2.42, 2.49, 2.62, 2.63]}, "next_atom_beyond_those_A": 3.0, "Voronoi_volume_A3": 11.4, "from_the_nearest_Si_site_A": 1.63, "moment_muB": -0.01}, "host_atoms_well_off_their_sites": 3, "over_the_lowest_form_eV": {"r²SCAN": 2.22}}], "main_hops": [{"hop": 1, "between_forms": ["H", "I"], "atoms_that_move_A": [["Ti", 0.9], ["Si", 0.86]], "Ti_at_the_top": {"height_A": 0.69, "neighbours_A": {"Si": [2.51, 2.95], "Co": [2.65, 3.0], "Ti": [2.68, 2.76, 2.76, 2.94, 3.04, 3.13]}, "next_atom_beyond_those_A": 3.26, "Voronoi_volume_A3": 17.2, "moment_muB": 0.32}, "top_over_its_two_ends_eV": {"r²SCAN": [0.18, 0.01]}, "top_over_the_lowest_form_eV": {"r²SCAN": 2.23}}, {"hop": 2, "between_forms": ["G", "H"], "atoms_that_move_A": [["Si", 2.9], ["Si", 1.96], ["Ti", 0.95]], "Si_at_the_top": {"height_A": 0.72, "neighbours_A": {"Ti": [2.43, 2.45, 2.51, 2.69, 2.8, 3.0], "Co": [2.52, 2.71], "Si": [2.84, 2.86]}, "next_atom_beyond_those_A": 3.18, "Voronoi_volume_A3": 14.6, "moment_muB": -0.01}, "top_over_its_two_ends_eV": {"r²SCAN": [0.8, 0.38]}, "top_over_the_lowest_form_eV": {"r²SCAN": 2.43}}, {"hop": 3, "between_forms": ["G", "I"], "atoms_that_move_A": [["Si", 2.57], ["Si", 1.62], ["Ti", 1.1], ["Ti", 0.98], ["Ti", 0.82]], "Si_at_the_top": {"height_A": 0.63, "neighbours_A": {"Co": [2.31, 2.56], "Ti": [2.47, 2.5, 2.63, 2.67, 2.85, 2.96], "Si": [2.59]}, "next_atom_beyond_those_A": 3.0, "Voronoi_volume_A3": 14.4, "moment_muB": 0.03}, "top_over_its_two_ends_eV": {"r²SCAN": [1.06, 0.46]}, "top_over_the_lowest_form_eV": {"r²SCAN": 2.69}}, {"hop": 4, "between_forms": ["A", "H"], "atoms_that_move_A": [["Si", 2.44], ["Si", 2.36], ["Si", 1.89], ["Ti", 1.08]], "Si_at_the_top": {"height_A": -0.33, "neighbours_A": {"Co": [2.15, 2.31, 2.53], "Ti": [2.48, 2.54, 2.73], "Si": [2.53]}, "next_atom_beyond_those_A": 2.91, "Voronoi_volume_A3": 13.6, "moment_muB": -0.01}, "top_over_its_two_ends_eV": {"r²SCAN": [3.03, 0.97]}, "top_over_the_lowest_form_eV": {"r²SCAN": 3.03}}, {"hop": 5, "between_forms": ["F", "G"], "atoms_that_move_A": [["Si", 2.69], ["Ti", 1.08], ["Ti", 0.96]], "Si_at_the_top": {"height_A": -0.02, "neighbours_A": {"Si": [2.18], "Co": [2.31, 2.36], "Ti": [2.33, 2.34, 2.53]}, "next_atom_beyond_those_A": 2.83, "Voronoi_volume_A3": 12.3, "moment_muB": 0.03}, "top_over_its_two_ends_eV": {"r²SCAN": [1.65, 1.57]}, "top_over_the_lowest_form_eV": {"r²SCAN": 3.2}}], "lowest_route_along_[100]": {"hops_in_a_repeat": 3, "repeat_A": {"[100]": 8.76, "[010]": 0.0}, "highest_hop": 3, "migration_barrier_eV": {"r²SCAN": 2.69, "PBEsol": 2.27, "RPBE": 2.46}}, "lowest_route_along_[010]": {"hops_in_a_repeat": 4, "repeat_A": {"[100]": 4.38, "[010]": 13.15}, "highest_hop": 5, "migration_barrier_eV": {"r²SCAN": 3.2, "PBEsol": 2.94, "RPBE": 2.69}}}], "result": {"in the perfect crystal": {"migration_barrier_eV": {"r²SCAN": 0.8, "PBEsol": 0.77, "RPBE": 0.69}}, "along [100]": {"migration_barrier_eV": {"r²SCAN": 2.69, "PBEsol": 2.27, "RPBE": 2.46}}, "along [010]": {"migration_barrier_eV": {"r²SCAN": 3.2, "PBEsol": 2.94, "RPBE": 2.69}}, "segregation_energy_eV_negative_if_bound": {"r²SCAN": -5.92, "PBEsol": -5.95, "RPBE": -5.23}, "easiest_top_over_the_lowest_state_in_the_perfect_crystal_eV": {"r²SCAN": -3.24, "PBEsol": -3.68, "RPBE": -2.77}, "easiest_direction_less_the_perfect_crystal_eV": {"r²SCAN": 1.88, "PBEsol": 1.5, "RPBE": 1.77}, "agreement": "The methods agree on the sign. In r²SCAN, PBEsol and RPBE the migration barrier is higher along the interface. They span 0.38 eV, or 20% of the largest.", "with_the_segregation_energy_counted": {"about": "That difference plus the segregation energy is the change in the activation energy of the flux that this defect carries, while it's dilute and in equilibrium with the perfect crystal. A strongly bound one soon fills its sites, and then gains less. Another defect may carry more.", "easiest_direction_less_the_perfect_crystal_eV": {"r²SCAN": -4.04, "PBEsol": -4.45, "RPBE": -3.46}, "agreement": "The methods agree on the sign. In r²SCAN, PBEsol and RPBE that flux has a lower activation energy along the interface. They span 0.99 eV, or 22% of the largest."}, "log10_rates": {"about": "The common logarithm of (kT/h) exp(−E/kT), per second, with that migration barrier as E. The prefactor is assumed, and entropies and correlation are left out, so it may be off by a few powers of ten. It's for a defect that is already there.", "at_100_C": {"easiest direction": {"r²SCAN": -23.4, "PBEsol": -17.8, "RPBE": -20.3, "spread": 5.6}, "perfect crystal": {"r²SCAN": 2.1, "PBEsol": 2.5, "RPBE": 3.6, "spread": 1.5}}, "at_400_C": {"easiest direction": {"r²SCAN": -7.0, "PBEsol": -3.8, "RPBE": -5.3, "spread": 3.2}, "perfect crystal": {"r²SCAN": 7.2, "PBEsol": 7.4, "RPBE": 8.0, "spread": 0.8}}}}, "structures": {"of": "the Si interstitial, at the interface, relaxed in r²SCAN", "cell_A": [[8.7644, 0.0, 0.0], [-4.3822, 13.1466, 0.0], [-0.5568, 0.8516, 22.4265]], "interface_at_z_A": 11.21, "symbols": "Co Co Co Co Co Co Co Co Co Co Co Co Ti Ti Ti Ti Ti Ti Ti Ti Ti Ti Ti Ti Ti Ti Ti Si Si Si Si Si Si Si Si Si Si Si Si Co Co Co Co Co Co Co Co Co Co Co Co Co Co Co Co Co Co Co Co Co Co Co Co Co Co Co Co Co Co Co Co Co Co Co Co Co Co Co Co Co Co Co Co Co Co Co Co Co Co Co Co Co Co Co Co Co Co Co Co Ti Ti Ti Ti Ti Ti Ti Ti Ti Ti Ti Ti Ti Ti Ti Ti Ti Ti Ti Ti Ti Ti Ti Ti Ti Ti Ti Ti Ti Ti Ti Ti Ti Ti Ti Ti Ti Ti Ti Ti Ti Ti Ti Ti Ti Si Si Si Si Si Si Si Si Si Si Si Si Si Si Si Si Si Si Si Si Si Si Si Si Si Si Si Si Si Si Si Si Si Si Si Si Si Si Si Si Si Si Si Si Si Si Si Si Si Si Si Si Si Si Si Si Si Si Si Si Si", "lowest_form_A": [[0.68, 0.98, 20.9], [0.73, 5.45, 20.76], [0.83, 10.0, 20.85], [5.21, 1.1, 20.88], [5.11, 5.56, 20.76], [5.08, 10.06, 20.91], [-2.35, 12.1, 21.82], [2.01, 3.3, 21.65], [2.01, 7.76, 21.72], [1.99, 12.1, 21.92], [6.38, 3.3, 21.73], [-2.36, 7.75, 21.63], [7.47, 1.51, 19.14], [1.75, 12.11, 19.16], [6.13, 4.07, 19.15], [4.5, 1.36, 18.68], [-1.8, 12.25, 19.23], [4.55, 6.6, 18.52], [2.91, 4.48, 18.99], [1.8, 1.92, 19.11], [4.43, 11.95, 18.45], [3.01, 9.57, 19.14], [1.83, 7.02, 19.18], [0.11, 4.22, 18.52], [0.08, 9.25, 18.67], [-1.33, 6.7, 18.96], [-2.71, 9.28, 19.02], [4.05, 12.08, 20.9], [-0.18, 3.22, 20.84], [-0.12, 7.79, 20.87], [-0.08, 12.1, 21.04], [4.22, 3.2, 20.8], [4.21, 7.79, 20.78], [2.91, 1.05, 21.5], [2.89, 5.51, 21.49], [2.9, 9.89, 21.76], [7.28, 1.05, 21.77], [-1.48, 5.45, 21.46], [-1.46, 9.91, 21.5], [4.75, 10.34, 0.68], [0.4, 1.54, 0.6], [0.36, 5.91, 0.53], [0.35, 10.27, 0.67], [4.73, 1.51, 0.56], [4.75, 5.94, 0.52], [-0.91, 12.49, 1.55], [3.48, 3.72, 1.44], [3.48, 8.1, 1.52], [3.47, 12.49, 1.58], [-0.9, 3.72, 1.45], [-0.92, 8.09, 1.49], [1.27, 0.27, 2.82], [1.26, 4.63, 2.73], [1.25, 9.0, 2.8], [5.64, 0.27, 2.82], [5.64, 4.64, 2.72], [5.64, 9.01, 2.8], [-1.85, 11.21, 3.73], [2.53, 2.44, 3.68], [2.52, 6.82, 3.66], [2.52, 11.21, 3.74], [6.9, 2.44, 3.68], [-1.86, 6.82, 3.66], [4.7, 10.29, 5.01], [0.33, 1.52, 4.97], [0.31, 5.89, 4.93], [0.32, 10.28, 5.0], [4.71, 1.52, 4.98], [4.7, 5.89, 4.94], [-0.95, 12.47, 5.92], [3.43, 3.69, 5.85], [3.42, 8.09, 5.86], [3.43, 12.47, 5.93], [-0.96, 3.7, 5.84], [-0.97, 8.1, 5.86], [1.24, 0.24, 7.2], [1.21, 4.62, 7.1], [1.22, 9.0, 7.15], [5.62, 0.24, 7.2], [5.59, 4.61, 7.12], [-3.17, 9.01, 7.16], [-1.89, 11.19, 8.14], [2.51, 2.42, 8.07], [2.46, 6.77, 7.99], [2.5, 11.17, 8.13], [6.88, 2.43, 8.08], [-1.92, 6.82, 8.01], [4.68, 10.24, 9.44], [0.3, 1.53, 9.36], [0.22, 5.87, 9.24], [0.27, 10.21, 9.39], [4.68, 1.48, 9.4], [4.61, 5.87, 9.3], [-0.98, 12.5, 10.34], [3.34, 3.78, 10.21], [3.33, 7.96, 10.11], [3.41, 12.44, 10.31], [-0.96, 3.72, 10.27], [-1.01, 7.99, 10.3], [7.47, 3.11, 12.53], [1.33, 13.32, 12.06], [5.32, 4.76, 11.76], [4.62, 2.48, 11.97], [-1.35, 13.6, 12.58], [4.48, 8.89, 11.86], [3.19, 6.13, 12.47], [1.51, 3.47, 11.91], [0.13, 0.79, 11.87], [3.06, 11.25, 12.64], [1.48, 8.38, 11.93], [-0.17, 5.84, 11.93], [0.24, 10.91, 11.95], [-1.18, 8.85, 12.64], [-3.04, 11.46, 12.16], [7.32, 1.07, 14.33], [1.23, 12.1, 14.47], [5.72, 4.19, 14.37], [4.69, 1.58, 14.76], [-1.37, 11.62, 14.44], [4.8, 6.91, 14.58], [3.1, 3.78, 14.23], [1.3, 1.62, 14.31], [-4.05, 12.18, 14.76], [2.98, 9.01, 14.29], [1.3, 6.85, 14.28], [0.37, 4.26, 14.57], [0.38, 9.53, 14.81], [-1.32, 6.42, 14.33], [-3.13, 9.57, 14.35], [7.27, 3.04, 16.45], [1.94, 13.59, 16.81], [6.32, 5.64, 16.7], [4.56, 3.52, 16.84], [-1.55, 13.58, 16.57], [4.54, 8.77, 16.78], [2.93, 5.72, 16.35], [1.92, 3.13, 16.67], [0.23, 0.96, 16.79], [2.8, 10.92, 16.47], [1.92, 8.34, 16.77], [0.28, 6.19, 16.75], [0.14, 11.44, 16.95], [-1.54, 8.3, 16.46], [-2.49, 10.93, 16.82], [-3.14, 12.52, 0.71], [1.24, 3.77, 0.56], [1.23, 8.16, 0.65], [1.21, 12.54, 0.73], [5.6, 3.78, 0.57], [5.64, 8.18, 0.62], [-1.78, 10.33, 1.49], [2.6, 1.57, 1.42], [2.6, 5.94, 1.4], [2.6, 10.33, 1.54], [6.97, 1.58, 1.45], [-1.79, 5.95, 1.35], [4.78, 11.17, 2.89], [0.39, 2.4, 2.81], [0.38, 6.76, 2.79], [0.38, 11.16, 2.88], [4.76, 2.4, 2.81], [4.78, 6.77, 2.8], [3.39, 0.2, 3.67], [3.4, 4.58, 3.59], [3.4, 8.96, 3.66], [7.77, 0.21, 3.69], [-0.99, 4.58, 3.59], [-0.98, 8.96, 3.64], [-3.19, 12.52, 5.06], [1.19, 3.75, 4.97], [1.19, 8.13, 5.0], [1.19, 12.52, 5.06], [5.57, 3.75, 4.99], [5.57, 8.14, 5.01], [-1.83, 10.34, 5.87], [2.56, 1.56, 5.84], [2.55, 5.93, 5.78], [2.56, 10.33, 5.87], [6.94, 1.56, 5.84], [-1.84, 5.94, 5.79], [4.74, 11.16, 7.29], [0.36, 2.37, 7.2], [0.34, 6.77, 7.14], [0.35, 11.15, 7.27], [4.73, 2.37, 7.22], [4.71, 6.76, 7.18], [-1.02, 13.32, 8.09], [3.34, 4.57, 7.97], [3.36, 8.95, 8.02], [3.37, 13.32, 8.08], [-1.04, 4.56, 7.94], [-1.05, 8.95, 8.04], [-3.18, 12.51, 9.59], [1.13, 3.77, 9.32], [1.11, 8.08, 9.35], [1.18, 12.45, 9.54], [5.52, 3.7, 9.41], [5.53, 8.09, 9.41], [-1.86, 10.2, 10.3], [2.49, 1.57, 10.28], [2.3, 5.89, 10.19], [2.48, 10.24, 10.31], [6.88, 1.59, 10.27], [-2.63, 6.97, 12.17], [6.83, 5.86, 10.05]], "top_of_the_easiest_route_A": [[0.68, 0.98, 20.9], [0.73, 5.45, 20.76], [0.83, 10.0, 20.85], [5.21, 1.1, 20.88], [5.11, 5.56, 20.76], [5.08, 10.06, 20.91], [-2.35, 12.1, 21.82], [2.01, 3.3, 21.65], [2.01, 7.76, 21.72], [1.99, 12.1, 21.92], [6.38, 3.3, 21.73], [-2.36, 7.75, 21.63], [7.47, 1.51, 19.14], [1.75, 12.11, 19.16], [6.13, 4.07, 19.15], [4.5, 1.36, 18.68], [-1.8, 12.25, 19.23], [4.55, 6.6, 18.52], [2.91, 4.48, 18.99], [1.8, 1.92, 19.11], [4.43, 11.95, 18.45], [3.01, 9.57, 19.14], [1.83, 7.02, 19.18], [0.11, 4.22, 18.52], [0.08, 9.25, 18.67], [-1.33, 6.7, 18.96], [-2.71, 9.28, 19.02], [4.05, 12.08, 20.9], [-0.18, 3.22, 20.84], [-0.12, 7.79, 20.87], [-0.08, 12.1, 21.04], [4.22, 3.2, 20.8], [4.21, 7.79, 20.78], [2.91, 1.05, 21.5], [2.89, 5.51, 21.49], [2.9, 9.89, 21.76], [7.28, 1.05, 21.77], [-1.48, 5.45, 21.46], [-1.46, 9.91, 21.5], [4.78, 10.38, 0.68], [0.42, 1.58, 0.6], [0.38, 5.95, 0.54], [0.38, 10.31, 0.67], [4.76, 1.56, 0.56], [4.77, 5.98, 0.52], [-0.88, 12.57, 1.54], [3.51, 3.8, 1.45], [3.52, 8.16, 1.52], [3.51, 12.57, 1.58], [-0.87, 3.8, 1.47], [-0.88, 8.16, 1.5], [1.32, 0.38, 2.8], [1.32, 4.73, 2.74], [1.31, 9.09, 2.8], [5.7, 0.38, 2.8], [5.7, 4.74, 2.73], [5.7, 9.1, 2.79], [-1.79, 11.35, 3.7], [2.6, 2.6, 3.68], [2.59, 6.94, 3.68], [2.59, 11.35, 3.72], [6.97, 2.6, 3.69], [-1.79, 6.94, 3.67], [4.79, 10.45, 4.98], [0.41, 1.71, 4.99], [0.4, 6.05, 4.97], [0.41, 10.44, 4.97], [4.79, 1.71, 4.98], [4.79, 6.06, 4.97], [-0.86, 12.69, 5.87], [3.52, 3.91, 5.9], [3.53, 8.27, 5.88], [3.52, 12.69, 5.89], [-0.86, 3.91, 5.91], [-0.87, 8.27, 5.87], [1.34, 0.49, 7.17], [1.34, 4.86, 7.18], [1.35, 9.22, 7.12], [5.74, 0.48, 7.16], [5.72, 4.85, 7.18], [-3.04, 9.22, 7.13], [-1.76, 11.46, 8.01], [2.6, 2.69, 8.1], [2.64, 7.06, 8.07], [2.64, 11.44, 8.06], [6.99, 2.68, 8.11], [-1.78, 7.1, 8.1], [4.82, 10.53, 9.3], [0.44, 1.77, 9.45], [0.39, 6.2, 9.35], [0.45, 10.53, 9.26], [4.8, 1.73, 9.35], [4.79, 6.17, 9.41], [-0.8, 12.68, 10.23], [3.49, 4.05, 10.28], [3.48, 8.44, 10.2], [3.56, 12.72, 10.22], [-0.87, 3.98, 10.28], [-0.78, 8.41, 10.24], [7.37, 3.07, 12.53], [1.2, 13.44, 12.0], [5.58, 5.09, 12.0], [4.46, 2.62, 12.0], [-1.62, 13.45, 12.37], [4.58, 7.58, 12.06], [2.94, 5.44, 12.69], [1.43, 3.04, 12.0], [-1.09, -1.14, 12.46], [2.84, 9.81, 12.86], [1.31, 7.93, 11.92], [0.13, 5.49, 11.92], [0.21, 10.64, 11.94], [-1.43, 8.25, 12.46], [-3.47, 10.24, 11.76], [7.19, 0.96, 14.32], [1.16, 11.92, 14.34], [5.57, 3.9, 14.42], [4.52, 1.32, 14.67], [-1.5, 11.4, 14.27], [4.73, 6.52, 14.72], [2.91, 3.46, 14.37], [1.09, 1.36, 14.27], [-4.13, 11.94, 14.82], [2.89, 8.31, 14.55], [1.07, 6.58, 14.36], [0.24, 4.06, 14.64], [0.25, 9.33, 14.6], [-1.53, 6.1, 14.19], [-3.25, 9.24, 14.3], [7.2, 2.9, 16.51], [1.86, 13.46, 16.78], [6.29, 5.5, 16.74], [4.5, 3.4, 16.86], [-1.64, 13.43, 16.52], [4.49, 8.67, 16.82], [2.81, 5.58, 16.4], [1.84, 2.98, 16.71], [0.15, 0.84, 16.78], [2.72, 10.78, 16.45], [1.81, 8.24, 16.84], [0.18, 6.09, 16.75], [0.08, 11.33, 16.84], [-1.6, 8.16, 16.41], [-2.54, 10.81, 16.75], [-3.1, 12.58, 0.71], [1.27, 3.82, 0.57], [1.26, 8.2, 0.65], [1.24, 12.59, 0.72], [5.64, 3.83, 0.57], [5.67, 8.22, 0.62], [-1.74, 10.4, 1.49], [2.64, 1.66, 1.42], [2.64, 6.02, 1.41], [2.64, 10.4, 1.55], [7.02, 1.66, 1.45], [-1.75, 6.02, 1.36], [4.84, 11.27, 2.87], [0.45, 2.52, 2.82], [0.45, 6.86, 2.8], [0.45, 11.27, 2.86], [4.83, 2.52, 2.81], [4.84, 6.86, 2.81], [3.46, 0.36, 3.65], [3.47, 4.72, 3.62], [3.47, 9.08, 3.66], [7.85, 0.36, 3.67], [-0.92, 4.72, 3.62], [-0.91, 9.08, 3.64], [-3.09, 12.71, 5.03], [1.28, 3.93, 5.03], [1.28, 8.29, 5.01], [1.29, 12.71, 5.03], [5.66, 3.94, 5.03], [5.67, 8.29, 5.02], [-1.72, 10.53, 5.82], [2.65, 1.78, 5.85], [2.66, 6.13, 5.84], [2.67, 10.53, 5.84], [7.04, 1.78, 5.85], [-1.73, 6.14, 5.84], [4.86, 11.39, 7.2], [0.46, 2.63, 7.27], [0.47, 6.99, 7.21], [0.5, 11.39, 7.17], [4.85, 2.62, 7.24], [4.86, 6.99, 7.24], [-0.89, 13.58, 8.01], [3.49, 4.83, 8.06], [3.5, 9.21, 7.99], [3.5, 13.6, 8.04], [-0.92, 4.84, 8.06], [-0.9, 9.22, 7.97], [-3.03, 12.74, 9.53], [1.29, 4.07, 9.53], [1.32, 8.43, 9.34], [1.34, 12.73, 9.44], [5.66, 4.0, 9.55], [5.69, 8.41, 9.57], [-1.66, 10.58, 10.09], [2.6, 6.24, 10.28], [2.6, 10.54, 10.36], [6.94, 1.82, 10.27], [-1.76, 6.3, 10.27], [2.69, 1.74, 10.19], [0.04, 0.97, 11.85]]}, "notes_on_the_results": {"doubts": ["For the Si interstitial, at the interface: at its highest point along [100] the two sides have sheared by 0.5 Å, which one defect couldn't do to a wide interface, so that barrier may depend on the cell's width.", "For the Si interstitial, at the interface: the host can rebuild around it into a structure that is 0.96 eV lower in r²SCAN, at the relaxations' settings. That was set aside, so its forms here are only metastable, and a route through rebuilt ones might have a lower top.", "For the Si interstitial, at the interface: in r²SCAN, the cell without the defect is magnetic, which may be an artefact.", "For the Si interstitial, at the interface: the final single point at its lowest form is magnetic, which lowers it by 0.26 eV in r²SCAN, and it wasn't relaxed in that state.", "For the Si interstitial, at the interface: the final single point at its highest point along [100] is magnetic, which lowers it by 0.21 eV in r²SCAN, and it wasn't relaxed in that state.", "For the Si interstitial, at the interface: its highest hop along [100] moves 5 atoms at once, by 7.1 Å in all, in a cell only 8.8 Å wide, so its barrier may depend on that width.", "For the Si interstitial, at the interface: the final single point at its highest point along [010] is magnetic, which lowers it by 0.15 eV in r²SCAN, and it wasn't relaxed in that state.", "For the Si interstitial, in the perfect crystal: its lowest form has an atom on another element's site, and might come apart.", "r²SCAN gives CoSi moments here that are probably that functional's error, and which have moved its values at such interfaces by up to about 30%. So the other methods are the better guide."]}, "run_times": ["search for forms and paths on the learned potential PET-MAD (205 atoms): 8,439 s on 16 vCPUs (AMD EPYC).", "r²SCAN relaxations of forms, paths and saddles in the DFT code, 23 runs (205 atoms): 463 to 10,782 s each on 16 vCPUs (AMD EPYC, AMD EPYC 9755, Intel Xeon, Intel Xeon Platinum 8488C).", "search for forms and paths on the learned potential PET-MAD, 17 runs (129 to 205 atoms): 3 to 4,339 s each on 8 vCPUs (AMD EPYC, Intel Xeon).", "r²SCAN single point, with a search for lower electronic states, in the DFT code, 24 runs (129 to 433 atoms): 36 to 735 s each on one H100.", "r²SCAN single point, with a search for lower electronic states, in the DFT code, in which at least one calculation stopped for want of memory, 3 runs (205 atoms): 130 to 26,427 s each on 16 vCPUs (AMD EPYC, Intel Xeon).", "PBEsol stresses of the perfect crystal, for its lattice, in the DFT code (8 atoms): 11 s on 16 vCPUs (AMD EPYC).", "PBEsol single point, with a search for lower electronic states, in the DFT code, 5 runs (129 to 205 atoms): 20 to 32 s each on one H100.", "RPBE stresses of the perfect crystal, for its lattice, in the DFT code (8 atoms): 11 s on 16 vCPUs (AMD EPYC).", "RPBE single point, with a search for lower electronic states, in the DFT code, 6 runs (129 to 205 atoms): 21 to 68 s each on one H100.", "PBEsol single point, with a search for lower electronic states, in the DFT code, 2 runs (128 to 204 atoms): 32 to 35 s each on one H200.", "r²SCAN relaxations of forms, paths and saddles in the DFT code, 27 runs (129 atoms): 101 to 3,683 s each on 8 vCPUs (AMD EPYC, AMD EPYC 9755, Intel Xeon).", "r²SCAN single point, with a search for lower electronic states, in the DFT code (128 atoms): 32 s on one H200.", "RPBE single point, with a search for lower electronic states, in the DFT code (128 atoms): 20 s on one H200.", "r²SCAN relaxation (129 atoms): 127 s on 8 vCPUs (AMD EPYC).", "r²SCAN relaxation (433 atoms): 21 s on one H100."]}